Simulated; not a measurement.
{"reaction": "SiF4 + Zn(C2H5)2 → SiF3CH2CH3 + Zn(C2H5)F", "what": "Exchange of ligands in the gas: F on Si changes places with C2H5 on the Zn of Zn(C2H5)2.", "about": "One reaction of two uncharged molecules in the gas. The first is a precursor for atomic layer or chemical vapour deposition, a fragment of one or the product of its earlier exchanges, and the other a co-reactant, etchant, by-product or radical that it may meet. Such reactions run where doses overlap, and are only analogues of those on a surface. The reaction was listed by rule, so the same pair may react faster in another way, and its molecules may never have been made. Each is taken as a monomer, though some, such as BH3 and many of Al's, dimerise. Formulas show which atoms are joined, and no multiple bonds.", "method": {"program": "PySCF 2.15.1, in Gaussian basis sets with density fitting. Elements beyond Kr have scalar-relativistic core potentials, and lighter ones no relativity.", "search": "The learned potential OrbMol-v2 searched each molecule's shapes, conformers and spins. It sought the path from random guesses with the bonds half made, and by drawing the free molecules together, and followed each saddle down on both sides. Isomers of one complex are taken to interconvert freely.", "structures": "The lowest few forms of each molecule and the lowest path's saddles were relaxed in ωB97X-D3(BJ), in def2-TZVP with def2-SVP on C and H. So were that path's intermediates, and the reactants' complex and the deepest one where the potential binds them by over 34 kJ/mol, in one whole spin. That functional also gave the harmonic vibrations (by finite differences), the dipoles, the Mayer bond orders and the Hirshfeld charges, whose free atoms are spherical, spin-restricted Hartree–Fock ones.", "energies": "Single points on those structures in def2-TZVPD, with no counterpoise correction. ωB97M-V is the main method, and each molecule has the spin that is lowest in it. Open shells are unrestricted, and so is a singlet saddle, pair's complex or molecule with a partly filled d shell, where ωB97X-D3(BJ) finds that lower. Those states were tested for stability only in that functional, from which the others start. The d⁰ molecules of Cr, Ru and Os were tested too, unless a doubt says otherwise, but are taken as open shells only where all four functionals prefer that by 8 kJ/mol or more, since exact exchange favours it. Other singlet molecules are restricted and untested. r²SCAN has no exact exchange, and usually puts barriers too low. Spin–orbit coupling is left out, but for the levels of free O, OH and halogen atoms, which are from separate first-order PBE0 runs in our DFT code.", "CCSD(T)": "On restricted Hartree–Fock orbitals with a frozen core, in def2-TZVPP, plus MP2's change on going to def2-QZVPP. It isn't extrapolated to a complete basis. Transition metals' outer s and p shells, and the d shells of Ga to Br and In to I, are correlated in these valence bases with no counterpoise correction, which overbinds their saddles and complexes (by up to 26 kJ/mol, or 39%, in a few tests in MP2).", "thermal_terms": "Ideal gases at 1 bar, of rigid rotors with unscaled harmonic vibrations, each in one conformer. The entropy of modes under about 100 cm⁻¹ is damped by Grimme's formula. All the methods share these terms.", "rates": "Transition-state theory from the free reactants over each saddle, with Eckart's tunnelling. That is in series with their meeting, as hard spheres 5 Å across, and with the products' parting, by detailed balance with such a meeting (or for a single product, with its falling apart at kT/h). They're forward rates, in the limit of high pressure, with any complex in a steady state. An error of 10 kJ/mol changes one eightfold at 300 °C. The shared entropies' error can be tenfold too, and isn't in the spread."}, "known_errors": ["Against measurements on small molecules, ωB97M-V missed three of our five marks. Its reaction enthalpies are off by 7 kJ/mol on average (8%) in 27 cases with no transition metal, which passed, and by 20 (24%) in 14 with one, which missed. Its 16 rates of abstraction are off threefold on average, which passed. Its 12 other rates are off twentyfold, and their changes between like cases by 106%, which missed. The worst are its only two of transition metals: Ti(NMe2)4 with NH3 is ten million times too slow, for no known reason, and Fe(CO)4 with H2, which changes spin, 20,000 times too fast. Its 20 activation energies are off by 7 kJ/mol (42%), which missed. In that order CCSD(T), which lacks that Ti case, is off by 6%, 16%, elevenfold, eightfold and 21%. Four more cases have no calculated rate. Nearly all the rates are of silanes and germanes, and none is of Mo, W, Ru, Rh or Ir, nor of an exchange between centres, a silylation, an addition to an oxo or a transfer of O.", "In 47 random cases with a rate, most of them small, a separate search from other random starts gave one over ten times higher in 1 (2%), by 300,000 times, and over ten times lower in 2.", "DFT refines only the potential's lowest saddle for a stage, unless that fails. "], "molecules": {"SiF4": {"spin": "singlet", "reacting_bonds": ["Si–F 1.57 Å, order 1.20"], "charges_e": ["Si +0.69"], "dipole_D": 0.0, "symmetry_number": 12}, "Zn(C2H5)2": {"spin": "singlet", "reacting_bonds": ["Zn–C 1.96 Å, order 0.97"], "charges_e": ["Zn +0.48"], "dipole_D": 0.13, "symmetry_number": 2}, "SiF3CH2CH3": {"spin": "singlet", "reacting_bonds": ["Si–C 1.83 Å, order 1.13"], "charges_e": ["Si +0.58"], "dipole_D": 2.55, "symmetry_number": 1}, "Zn(C2H5)F": {"spin": "singlet", "reacting_bonds": ["Zn–F 1.76 Å, order 0.79"], "charges_e": ["Zn +0.56"], "dipole_D": 2.9, "symmetry_number": 1}}, "reaction_enthalpy_at_298_K_kJ_mol": {"ωB97M-V": 9.2, "PW6B95-D3(BJ)": 8.9, "PBE0-D3(BJ)": 7.1, "r²SCAN-D4": 10.5, "CCSD(T)": 26.3, "range": "19.2 kJ/mol, 155% of their mean size", "signs": "agree"}, "of_which_zero_point_kJ_mol": 2.0, "reaction_entropy_at_298_K_J_mol_K": 14.1, "ωB97M-V_reaction_free_energy_at_1_bar_kJ_mol": {"100 °C": 3.8, "200 °C": 2.1, "300 °C": 0.3, "400 °C": -1.5}, "paths": [{"whole_spin": "singlet", "tries": 160, "path": "The lowest found. A lower one may exist.", "stages": [{"saddle_between": "the reactants' complex and the products' complex, by descents on the potential, whose saddle is like this one", "imaginary_mode_cm-1": "69i", "enthalpy_over_the_free_reactants_at_298_K_kJ_mol": {"ωB97M-V": 73.9, "PW6B95-D3(BJ)": 68.6, "PBE0-D3(BJ)": 75.1, "r²SCAN-D4": 69.4, "range": "6.5 kJ/mol, 9% of their mean size", "signs": "agree"}, "of_which_zero_point_kJ_mol": 3.1, "entropy_at_298_K_J_mol_K": -169.7, "parting": ["Si–F 1.66 Å, order 0.92", "Zn–C 2.14 Å, order 0.46"], "forming": ["Si–C 2.12 Å, order 0.71", "Zn–F 2.32 Å, order 0.14"], "other_bonds_between_the_two": ["F–Zn 2.30 Å, order 0.14"], "charge_on_the_first_reactants_atoms_e": -0.3, "structure_Å": "F 0.00 0.00 0.00; Si -1.23 0.52 0.91; F -1.10 2.09 0.44; F -2.30 -0.43 0.18; F -0.35 0.35 2.30; Zn -1.34 2.41 2.71; C -0.51 3.93 3.59; H -0.62 3.81 4.68; H -1.09 4.84 3.32; C 0.97 4.11 3.21; H 1.57 3.23 3.50; H 1.10 4.26 2.13; H 1.41 4.99 3.71; C -2.86 1.00 2.18; H -2.89 1.33 3.25; H -3.05 -0.07 2.35; C -4.02 1.67 1.43; H -3.87 2.75 1.32; H -4.99 1.52 1.95; H -4.12 1.25 0.42"}], "lowest_complexes_found": [{"what": "the products' complex", "enthalpy_over_the_free_reactants_at_298_K_kJ_mol": {"ωB97M-V": -21.0, "PW6B95-D3(BJ)": -22.0, "PBE0-D3(BJ)": -18.6, "r²SCAN-D4": -21.7, "range": "3.4 kJ/mol, 16% of their mean size", "signs": "agree"}, "entropy_at_298_K_J_mol_K": -139.7, "parting": ["Si–F 3.04 Å, order 0.04", "Zn–C 4.26 Å, order 0.00"], "forming": ["Si–C 1.83 Å, order 1.15", "Zn–F 1.78 Å, order 0.70"], "charge_on_the_first_reactants_atoms_e": -0.35}]}], "rates": {"°C": [100, 200, 300, 400], "log10_rate_constant_cm3_per_molecule_and_s": {"ωB97M-V": [-25.7, -23.4, -21.9, -20.8], "PW6B95-D3(BJ)": [-25.0, -22.8, -21.4, -20.4], "PBE0-D3(BJ)": [-25.9, -23.5, -22.0, -20.9], "r²SCAN-D4": [-25.1, -22.9, -21.5, -20.4], "range": [0.9, 0.7, 0.6, 0.5]}, "ωB97M-V_log10_chance_per_collision": [-16.2, -13.9, -12.4, -11.4], "ωB97M-V_limited_at_300_°C_by": "a saddle", "ωB97M-V_tunnelling_factor_at_the_highest_saddle": [1.0, 1.0, 1.0, 1.0]}, "run_times": ["search over shapes, conformers and spins, with the learned potential OrbMol-v2, 4 runs (5 to 15 atoms): 17 to 30 s each on 4 vCPUs (AMD EPYC).", "ωB97X-D3(BJ) relaxations and vibrations, and single points in four functionals, in PySCF, 3 runs (5 to 15 atoms): 58 to 303 s each on 8 vCPUs (AMD EPYC).", "ωB97X-D3(BJ) relaxations and vibrations, and single points in four functionals, in PySCF (9 atoms): 162 s on 4 vCPUs (AMD EPYC).", "search for a reaction's path, with the learned potential OrbMol-v2, 2 runs (20 atoms): 341 to 380 s each on 16 vCPUs (Intel Xeon).", "ωB97X-D3(BJ) saddle search and vibrations, and single points in four functionals, in PySCF (20 atoms): 954 s on 16 vCPUs (Intel Xeon).", "ωB97X-D3(BJ) relaxation of a complex, its vibrations, and single points in four functionals, in PySCF (20 atoms): 1,078 s on 16 vCPUs (AMD EPYC).", "CCSD(T) in a triple-zeta basis, and MP2 in that and a quadruple-zeta one, in PySCF, 2 runs (5 to 9 atoms): 86 to 430 s each on 8 vCPUs (AMD EPYC).", "CCSD(T) in a triple-zeta basis, and MP2 in that and a quadruple-zeta one, in PySCF, 2 runs (11 to 15 atoms): 408 to 1,568 s each on 16 vCPUs (AMD EPYC, Intel Xeon)."]}